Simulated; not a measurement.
{"film": "amorphous In–Ga–Zn oxide (In:Ga:Zn = 5:1:6)", "defect": "one F in place of an O", "series": "F atoms in place of O in amorphous In–Ga–Zn oxide (In:Ga:Zn = 5:1:6), from site to site", "method": "Plane-wave PAW DFT in our DFT code, at the one k-point (¼, ¼, ¼) and at the film's own fixed lattice. r²SCAN found the structures, with the middle of a smooth cutoff at 330 eV in the searches and then at 540 eV. HSE06, DD-PBE0 and HISS are single points at those structures, at 510 eV. DD-PBE0 has 1/ε∞ = 0.256 of exact exchange, by the film's calculated ε∞, and HISS is a double range-separated hybrid. An even number of electrons was relaxed without spin, and then tested for a lower magnetic state in r²SCAN, but not in the hybrids. \"HSE06, relaxed\" is no single point, but has each structure converged again in HSE06. At each charge DFT relaxed starting structures about the site. Where a first round of those gave a form of the wanted sort, with an even number of electrons, a learned potential proposed more. The lowest form of that sort was taken, which needn't be the lowest in the cell. Where hops were searched, it then settled, step by step, into any lower minimum that it reaches with its charge kept, either over less than 0.2 eV or, if that minimum is no hop away, by a way no higher than its lowest hop. The film wasn't annealed about it. At +1 it's the ion F⁻ at the chosen O's site, or within 2.5 Å of it. At −1, r²SCAN searched for a form that traps two further electrons on metals, of which one lies within 4.2 Å of that site or of the ion. Where there is none, or the level (+1/−1) lies over the conduction edge, it's a shallow donor as far as this search shows, and any such trap is at most metastable. Its starts had the ion at or beside its site, so that form and level are for an ion that has had no time to diffuse away. Parting into a neutral vacancy and a distant ion is often lower, and is estimated apart, where both were calculated. That adds the vacancy's formation energy to that of the added ion that is its cell's lowest in r²SCAN, with no interaction or barrier. Charge 0 wasn't searched, since all three traps of one electron that we tested gave it to the band in a larger cell. A hop moves the defect by over 1.5 Å, or changes which anions are bonded to each other. It keeps its charge all the way, and in r²SCAN has a barrier back of at least 0.15 eV. Ways on which the charge leaves for a band weren't aimed at, and don't count. A move of under 2.5 Å counts only if the ion both loses a metal and gains one. Changing places with an O was hardly searched. A hop may only cross the void that it's in, and leaving that can take several times as much, so the lowest doesn't show how mobile it is. Its hops were aimed at places between the film's atoms. Most leave its own site vacant, though an O may move in. Those by way of a second vacancy, which may be far lower, weren't searched. A hop's barrier is r²SCAN's highest saddle over the start, with no zero-point energy or correction for images. Where it has several, those within 0.1 eV of that one were tested too, and some lower ones, as where its prefactor is large. Its rate adds the waiting time over any of them that lengthens the wait by a quarter or more in some method. An untested one may still be the slowest. A rate is along that one way, and counts no time in any minimum but the start. A hop's end may fall further. A single hop may be undone, so these aren't the activation energies of diffusion. Climbing-image nudged elastic bands (NEBs) ran towards the likeliest neighbouring minima. A saddle was sought at each hump, and any that converged was relaxed down both sides, until saddles, or NEBs with no hump, joined the two ends, or a few rounds had run. The lowest hops found are given, with each sort of end in turn. Rates are from harmonic transition-state theory with quantum modes and no thermal expansion, times Skodje and Truhlar's tunnelling factor for a parabolic barrier. A prefactor is one saddle's rate divided by exp(−barrier/kT), so it includes the zero-point energy, which the barrier leaves out. Every method's rate has r²SCAN's prefactor, in which any other mode within 15 cm⁻¹ of zero counts as 15. The modes are the whole cell's, at the lower cutoff. Structures and charges are r²SCAN's. A way that was still unjoined after a few rounds of NEBs was dropped, unless those put it under every joined hop, in which case more were run. In, Ga and Zn count as bonded to O, F or N within 2.65, 2.35 and 2.5 Å, and to Cl within 0.35 more. Two anions are bonded within 2.1 Å, or 2.3 with Cl. A metal's count of O leaves out an added O₂. Its bond to O is broken or made if it passes that length by 0.15 Å on both sides.", "film's_making": "The film is modelled by 7 cubic, periodic and stoichiometric cells of 162 atoms, with no surface and no hydrogen of their own. A learned potential cooled each from a melt, at 10 K/ps from 1,900 to 700 K, at no pressure. 1 more of this film's cells was dropped for beginning to crystallise. r²SCAN relaxed the cells to zero pressure, though a cube keeps a shear stress of about 1 GPa, and aged them: it put a vacancy (neutral, and +2) or a proton at each O, or a hydride beside each metal atom, relaxed, undid that and relaxed again, and kept any form that was over 0.04 eV lower with no O–O or metal–metal bond. A wider search can still find lower ones. A sputtered or ALD film isn't made so, and its structure may differ.", "known_errors": "At 14 sites of seven such defects in two compositions, r²SCAN's search was repeated with about twice the starts and paths. Two, of F and Cl in an O's place, found lower starts and hadn't ended. Of the others' 14 lowest barriers, eight stayed within 0.05 eV, and six fell, by 3 to 23%, so a lower hop is often missed. Converged again in cells four times as large, in r²SCAN at the lower cutoff, 13 barriers moved by 0.06 eV (root mean square; 4% of their mean), and one of them by about 20%. Another, which moves 26 atoms, didn't converge there. At the same structures, 94 r²SCAN barriers, none of them O₂'s, differed in VASP by 0.05 eV (root mean square; 4% of their mean), and the oxide ion's by 9%. Against the RPA at the same structures, 131 barriers of F, Cl, N₂ and the oxide ion differed by 8% in r²SCAN, 4% in HSE06, 5% in DD-PBE0 and 14% in HISS (root mean squares, over their mean of 1.3 eV). These defects' prefactors weren't tested, and nor was the harmonic approximation.", "lab_check": "We know of no measured barrier or rate that is surely this defect's, so these values are unchecked.", "cell": {"atoms": "In30 Ga6 Zn36 O90", "side_Å": 12.75, "film's_density_g/cm³": 6.14}, "site": "cell 6, site 130 (InZn2), an O that was chosen at random, apart from its cell's others", "charges": [{"charge": "+1", "start": {"it_is": "a fluoride ion", "its_anions": [{"atom": "F", "its_metals_(and_how_many_O_each_has)": "Zn at 1.98 Å (3 O), Zn at 2.19 Å (3 O), In at 2.30 Å (5 O)", "Bader_charge_e": -0.81}]}, "search": "18 relaxations at neighbouring places, 16 NEBs and 13 saddles, some of which may be the same", "hops": [{"hop": "F moves to another place", "its_move_Å": 3.89, "its_metals": {"kept": "In", "lost": "Zn2", "gained": "In3"}, "from_its_site_at_the_start_and_the_end_Å": [0.3, 3.7], "an_O_ends_within_1_Å_of_where_it_was": false, "saddles_on_the_way": 2, "film's_change": {"furthest_move": "F by 3.89 Å", "move_over_0.5_Å": "1 F, 4 O, 1 In and 2 Zn", "bonds_broken": "3 In–O and 1 Zn–O", "bonds_made": "1 In–O and 3 Zn–O"}, "saddle": {"its_unstable_mode_moves_most": "F", "its_anions": [{"atom": "F", "its_metals_(and_how_many_O_each_has)": "In at 2.12 Å (4 O), In at 2.32 Å (4 O)", "Bader_charge_e": -0.8}], "atoms_within_3.5_Å_of_the_moving_F_xyz": "F 0.00 0.00 0.00; In -1.17 -0.62 -1.65; In 1.46 -0.73 1.66; O 0.55 2.38 -0.41; O -1.50 -2.04 -0.17; Zn -1.91 -1.13 1.49; O -0.31 -0.93 2.66; O 2.23 1.25 1.25; O 2.08 -1.94 0.18; In 0.48 2.36 1.83; Zn -0.21 2.27 -2.34; In 2.46 2.04 -0.90; O 0.18 -1.98 -2.68; O -0.66 0.61 -3.21; O -1.57 2.57 1.70", "imaginary_wavenumber_cm⁻¹": 52}, "end": {"it_is": "a fluoride ion", "its_anions": [{"atom": "F", "its_metals_(and_how_many_O_each_has)": "In at 2.28 Å (4 O), In at 2.38 Å (4 O), In at 2.61 Å (5 O), In at 2.64 Å (5 O)", "Bader_charge_e": -0.82}]}, "end_over_the_start_eV": {"r²SCAN": 1.96, "HSE06": 1.95, "DD-PBE0": 1.95, "HISS": 1.94, "HSE06, relaxed": 1.94}, "barrier_eV": {"r²SCAN": 2.25, "HSE06": 2.14, "DD-PBE0": 2.13, "HISS": 2.03, "HSE06, relaxed": 2.15}, "barrier's_range_across_methods": {"eV": 0.22, "percent_of_their_mean": 10}, "zero-point_change_eV": 0.06, "rates": {"100 °C": {"prefactor_THz": 0.9, "log10_of_the_rate_per_second": {"r²SCAN": -18.4, "HSE06": -16.9, "DD-PBE0": -16.9, "HISS": -15.5, "HSE06, relaxed": -17.1}, "range_in_decades": 3.0}, "250 °C": {"prefactor_THz": 1.3, "log10_of_the_rate_per_second": {"r²SCAN": -9.6, "HSE06": -8.5, "DD-PBE0": -8.5, "HISS": -7.4, "HSE06, relaxed": -8.6}, "range_in_decades": 2.1}, "400 °C": {"prefactor_THz": 1.5, "log10_of_the_rate_per_second": {"r²SCAN": -4.7, "HSE06": -3.8, "DD-PBE0": -3.8, "HISS": -3.0, "HSE06, relaxed": -3.9}, "range_in_decades": 1.7}}}], "barriers_of_the_other_hops_that_were_found,_in_r²SCAN_at_the_lower_cutoff_eV": [2.63, 2.7, 2.79, 2.97]}], "note_on_the_runs": "A run of rough relaxations has up to four, with the time of all and the steps of the longest.", "run_times": ["rough r²SCAN relaxations of a search, in our DFT code, 5 runs (162 atoms): 513 to 1,163 s each on 4 vCPUs (AMD EPYC, Intel Xeon).", "rough r²SCAN bands, with their saddles and descents, in our DFT code, 16 runs (162 atoms): 431 to 10,842 s each on 4 vCPUs (AMD EPYC, Intel Xeon).", "r²SCAN saddle search and single point, in our DFT code (162 atoms): 462 s on 8 vCPUs (Intel Xeon).", "single points in HSE06, DD-PBE0, HISS, with the search for lower states, in our DFT code, 2 runs (162 atoms): 38 to 55 s each on one H100.", "HSE06 saddle search and single point, in our DFT code (162 atoms): 29 s on one H100.", "r²SCAN relaxation and single point, in our DFT code (162 atoms): 597 s on 8 vCPUs (Intel Xeon).", "HSE06 relaxation and single point, in our DFT code (162 atoms): 22 s on one H100.", "the whole cell's rough r²SCAN force constants, by finite differences, in our DFT code, 2 runs (162 atoms): 197 to 203 s each on one H100."]}